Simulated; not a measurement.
{"formula": "Lu5Ge3O", "space_group": "P6_3/mcm", "property": "orbital make-up of the electronic states", "method": {"name": "r²SCAN, with Löwdin's projections of the states", "program": "our DFT code", "known_error": "In our tests on 61 crystals, our DFT code and VASP agreed within 0.05 eV on a centre and 1 point on a share nine times in ten, but another choice of orbitals often changes a share by 10 to 60% of itself, and typically moves a centre by 0.1 eV, or by 0.3 for an early metal's d and 0.7 for a metal's p."}, "notes": ["Our DFT code projects the states on free atoms' orbitals, made orthogonal by Löwdin's method, and our own script averages over energy, so counts and shares are approximate.", "A shell's centre is the mean energy of the middle 80% of its filled states, over all its element's atoms, and its marks are the means around their 10% and 90% points. Its count includes its share of the bonds, so a formally empty shell has one too.", "What a shell has below the lowest energy that is counted, as in the 2s bands of N, O and F, is left out, so its count can be short.", "Energies are from the Fermi level, and states are counted down to −12 eV, or −17 for Ge 4s. A shell may have gaps between its marks, so its centre is a mean and needn't be a level. Weight in a distant band can pull a mark far out, and the centre too.", "Densities of states are of both spins, and are converged to about 5%, except beside narrow peaks and in dips. Those at the Fermi level are averaged over about 0.1 eV, so beside a steep edge they take in its tail.", "The rest of the states lies in shells that aren't named, such as most elements' outer s, or in no orbital, as between the atoms. Most metals' empty p shells aren't projected on, so their neighbours' counts and shares take in part of that weight.", "The d shell of Lu is wide enough to take in part of the neighbours' states, so its weight in the filled states and at the Fermi level can be too high.", "r²SCAN puts Lu's filled 4f levels too high, so their centre is too shallow.", "These states are calculated without spin–orbit coupling, which would split Lu 4f."], "structure": {"cell": {"a": 8.195, "c": 6.067}, "sites": [["Lu", "4d", "1/3", "2/3", 0], ["Lu", "6g", 0.2322, 0, 0.25], ["Ge", "6g", 0.6029, 0, 0.25], ["O", "2b", 0, 0, 0]], "relaxed_in": "r²SCAN", "starting_structure": "a guess, made by putting other elements into another crystal's structure, and relaxing or resizing it with learned potentials"}, "values": {"filled_shells": {"Lu 5d": {"electrons_per_atom": 2.0, "centre_eV": -3.1, "lower_mark_eV": -8.2, "upper_mark_eV": -0.7}, "Lu 4f": {"electrons_per_atom": 14.0, "centre_eV": -5.21, "lower_mark_eV": -5.4, "upper_mark_eV": -5.0}, "Ge 4s": {"electrons_per_atom": 1.3, "centre_eV": -8.89, "lower_mark_eV": -9.8, "upper_mark_eV": -6.3}, "Ge 4p": {"electrons_per_atom": 3.1, "centre_eV": -2.58, "lower_mark_eV": -4.6, "upper_mark_eV": -1.2}, "O 2p": {"electrons_per_atom": 4.9, "centre_eV": -5.96, "lower_mark_eV": -6.7, "upper_mark_eV": -4.1}}, "states_at_the_fermi_level_per_eV_per_atom": 0.29, "mean_states_per_eV_per_atom_in_ranges_from_the_fermi_level": {"−1.5 to 0 eV": 0.38, "−0.3 to 0 eV": 0.26, "0 to 0.3 eV": 0.39, "0 to 1.5 eV": 0.48}, "shares_at_the_fermi_level_percent": {"Lu 5d": 86, "Ge 4p": 5, "O 2p": 1, "the rest": 7}, "states_at_the_fermi_level_per_eV_per_atom_of_its_element": {"Lu 5d": 0.45, "Lu 4f": 0.002, "Ge 4s": 0.003, "Ge 4p": 0.044, "O 2p": 0.034}}, "ground_state": {"method": "r²SCAN", "program": "our DFT code", "energy_above_hull_meV_per_atom": 0, "magnetic_order": "none"}, "notes_on_the_results": {"notes": ["Within 1.5 eV of the Fermi level the density of states, per eV and atom and averaged over about 0.1 eV, is highest (1.01) at −1.25 eV. It stays above half of that from −1.58 to −1.07 eV, which reaches beyond those 1.5 eV. Within 1.5 eV of the Fermi level it is lowest (0.061) at −0.65 eV."]}, "run_times": {"this_property": ["Our DFT code, r²SCAN single point with density of states (18 atoms, 150 k-points, 1,100-point k-mesh for the density of states): 81 s on 16 vCPUs (Intel Xeon)."]}}